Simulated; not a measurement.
{"formula": "AgCmSe2", "space_group": "P-42_1m", "property": "altermagnetism and spin splitting", "method": {"name": "r²SCAN+rVV10", "program": "dft", "known_error": "Its classing of a given order agreed with a second analysis for all 137 antiferromagnets in our tests, so it is as sure as the calculated order and structure."}, "notes": ["These values belong to the calculated collinear order, which may well not be the real one, and another order would have others.", "The values leave out spin–orbit coupling.", "The remaining notes are on the crystal's structure and ground state.", "Nearly all the compounds of Cm from which the hull is built are copies of like elements' compounds, so a missing competing phase is likelier than usual.", "The gap in r²SCAN+rVV10 is typically 20 to 30% too narrow, by our tests.", "r²SCAN+rVV10 can choose the wrong magnetic order, or give one to a crystal that really has none."], "values": {"is_altermagnet": false, "largest_spin_moment_within_a_sphere_μB": 6.72, "best_other_order_less_best_altermagnet_meV_per_magnetic_atom": -5.3}, "structure": {"cell": {"a": 6.823, "c": 4.339}, "sites": [["Ag", "2a", 0, 0, 0], ["Cm", "2c", 0, 0.5, 0.2161], ["Se", "4e", 0.2026, 0.7026, 0.7252]], "relaxed_in": "r²SCAN+rVV10", "starting_structure": "a guess, made by putting other elements into another crystal's structure, with its cell estimated from like compounds, by learned potentials and a fit to DFT's volumes"}, "ground_state": {"method": "r²SCAN+rVV10", "program": "dft", "energy_above_hull_meV_per_atom": 7, "magnetic_order": "antiferromagnetic"}, "notes_on_the_results": {"notes": ["In the calculated order, spins are opposed in all of the Cm–Cm pairs at 4.34 Å and in half at 5.18 Å. The real crystal's pattern can be another.", "It isn't an altermagnet, since a translation takes one spin's atoms to the other's, which makes the two spins' bands the same at every k-point. Of the orders that were searched, the best altermagnet lies 5.3 meV per Cm higher. That compares the best order of each sort on the structure and k-points of the search's rougher runs, and so leaves out what each gains by relaxing."]}}